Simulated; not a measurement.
{"formula": "Y3CrSe6", "space_group": "Pnnm", "property": "effective masses", "method": {"name": "r²SCAN without spin–orbit coupling or phonons, as the bare bands' conductivity masses, averaged over each edge's carriers at 300 K", "program": "The DFT code and BoltzTraP2 26.3.1", "known_error": "We have no test on magnets, whose masses depend strongly on the functional."}, "notes": ["A carrier's mass is the harmonic mean over directions.", "The distance to the next band is the least at one k-point, among the states within 0.1 eV of the edge.", "A density-of-states mass is that of one band with both spins which would hold as many carriers.", "The moments are held in their order, which a real crystal may have lost at 300 K. Another order, even of nearly the same energy, can halve or double a heavy mass.", "The remaining notes are on the crystal's structure and ground state.", "r²SCAN can choose the wrong magnetic order, or give one to a crystal that really has none."], "caution": "Some of these results are doubtful; see the notes after them.", "values": {"electron_mass_mₑ": 0.45, "electron_masses_by_direction_mₑ": {"along c": 0.3, "along a": 0.59, "along b": 0.6}, "electron_density_of_states_mass_mₑ": 0.28, "effective_density_of_conduction_states_at_300_K_per_cm3": 3.8e+18, "conduction_bottom_at": "Γ", "distance_to_the_next_conduction_band_of_its_spin_eV": 0.23, "distance_to_the_conduction_bottom_of_the_other_spin_eV": 0.24, "hole_mass_mₑ": 0.55, "hole_masses_by_direction_mₑ": {"along b": 0.29, "along c": 0.64, "along a": 2.4}, "hole_density_of_states_mass_mₑ": 0.47, "effective_density_of_valence_states_at_300_K_per_cm3": 8e+18, "valence_top_at": "Γ", "distance_to_the_next_valence_band_of_its_spin_eV": 0.0, "distance_to_the_valence_top_of_the_other_spin_eV": 0.04}, "structure": {"cell": {"a": 13.94, "b": 16.79, "c": 3.93}, "sites": [["Y", "4g", 0.2436, 0.0979, 0], ["Y", "4g", 0.3183, 0.8524, 0], ["Y", "4g", 0.4507, 0.2776, 0], ["Cr", "2a", 0, 0, 0], ["Cr", "2c", 0, 0.5, 0], ["Se", "4g", 0.1048, 0.2462, 0], ["Se", "4g", 0.1195, 0.8903, 0], ["Se", "4g", 0.1812, 0.4799, 0], ["Se", "4g", 0.1889, 0.7101, 0], ["Se", "4g", 0.4175, 0.5766, 0], ["Se", "4g", 0.4788, 0.0981, 0]], "relaxed_in": "r²SCAN", "starting_structure": "a guess, made by putting other elements into another crystal's structure, and relaxing or resizing it with learned potentials"}, "ground_state": {"method": "r²SCAN", "program": "dft", "energy_above_hull_meV_per_atom": 22, "magnetic_order": "ferromagnetic", "kind_of_order_is_decided_in_this_method": false}, "notes_on_the_results": {"notes": ["The real crystal may be a metal, without these band edges.", "The remaining notes are on the crystal's structure and ground state.", "The magnetic order is undecided, since the lowest states are too close to rank with confidence.", "The gap depends on the order: in r²SCAN and on the same k-points, another state, with opposed spins and no net moment, has a gap that is 0.08 eV wider.", "Without a U, the gap in r²SCAN of a compound with moments on an open d shell can be several times too narrow."]}, "run_times": {"this_property": ["r²SCAN single point with band energies, 8 runs (40 atoms, 60 k-points, spin-polarised): from 67 s (bands at 22 k-points) to 6.5 min (bands at 160 k-points) on 16 vCPUs, summing to 33 min.", "BoltzTraP2, band interpolation and Boltzmann transport (40 atoms, 16 bands, 308 irreducible k-points): 9 s on 4 vCPUs (Intel Xeon).", "Together these used 8.7 vCPU-hours."]}}